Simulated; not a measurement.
{"material": "P6₃/mmc Dy(10-10) on P4/nmm Ba₂OTe(001)", "family": "metals on semiconductors and insulators", "design": {"substrate": "Ba2OTe", "film": "Dy", "fit": 1}, "method": "One abrupt interface between two stoichiometric slabs in vacuum, at 0 K, with the film strained to the substrate. Indices are on the axes of each space group's standard setting. Each crystal was relaxed beforehand in r²SCAN+rVV10 in VASP. The learned potential PET-MAD ranked its faces and endings, and with D3 chose the arrangement, and but for magnetic metals and some other magnets set the film's thinning and inner displacements and each slab's far face, which DFT holds as they are. r²SCAN+rVV10 in our DFT code (PAW, 480 eV, dipole correction) relaxed up to 6 Å on each side of the interface, and the same atoms of each slab alone, for up to three pairs of endings. The values are those of the pair with the highest work of separation less the cost of its two cuts, which is the potential's less what the bare slabs gain in DFT. Band edges are those of the unstrained bulk crystals in HSE06, plus any spin–orbit shift from r²SCAN in VASP, lined up by the atoms' potentials in each slab's middle, and followed to the interface along any field there.", "check_against_measurements": {"summary": "The barriers were compared with published measurements on 249 pairs, whatever face was measured and with a pair's two barriers related by its measured gap, and were 0.45 eV off for electrons and 0.53 for holes (root mean square), with the largest misses on wide gaps. Their differences between two substrates under one metal beat predicting none, though for electrons only narrowly without the gaps of over 5 eV, but those between two metals on one substrate didn't: they were 0.44 eV off against 0.38, though 70% of those measured at 0.2 eV or more had the right sign. The works were compared with those of 62 pairs, mostly from liquid drops on ceramics or glass and then raised by 28% (the median by which the solid metals' calculated surface energies exceed their liquids' measured surface tensions), and were 0.76 J/m² too high on average, most of all on nitrides, SiC and diamond, and their differences were worse than predicting none (1.04 against 0.54 J/m²). The dipole is unchecked. Where two metals' barriers were calculated to differ by 0.65 eV or more, the measured difference was typically a third of that, so a ranking of metals is the calculation's, and may not hold in real contacts. The 25 electron barriers that were calculated at 0.6 eV or less, with 1.5 eV or more for holes, were 0.5 eV too low on average. About a fifth of the library was added after this comparison: most of its magnets, ordered alloys and semimetals, every crystal of over 24 atoms, and those with Pr, Nd or a noble gas. Eleven electron barriers with those metals, seven of them Cr's, were then 0.77 eV off, or 0.43 without Cr on BN, which was 2.2 eV too low. Three more were stopped unfinished.", "properties": {"electron barrier": {"bar": "missed, with an error in a change of substrate of 0.63 eV, against a bar of 0.40 and 1.31 for predicting no change", "least_change_taken_as_resolved": "0.65 eV"}, "hole barrier": {"bar": "missed, with an error in a change of substrate of 0.80 eV, against a bar of 0.40 and 1.71 for predicting no change", "least_change_taken_as_resolved": "0.8 eV"}}, "failed": {"a barrier's change between two metals on one substrate": "an error of 0.44 eV, against a bar of 0.40 and 0.38 for predicting no change", "work of separation": "an error in a change of 1.04 J/m², against a bar of 0.45 and 0.54 for predicting no change"}}, "known_limit": "Against measurements of liquid metals on crystals with a gap, this method's works of separation did worse than predicting no change. They are those of ideal, clean faces, and can be many times the measured ones, above all on diamond, SiC and nitrides. Where our DFT code holds a lanthanide's 4f shell in the core, it uses pslibrary's PAW files with an added f projector. That projector was set by agreement with VASP, so a repeat in VASP isn't wholly independent.", "warnings": ["The 4f electrons of Dy are held in the core, as for a trivalent atom, by pslibrary's PAW files with an added f projector that was set by agreement with VASP.", "Nothing tests how far the two crystals would react in time, or whether this interface could be grown. Other faces, endings or oxygen contents can give very different values."], "caution": "Some of these results are doubtful; see the notes after them.", "substrate": {"formula": "Ba2OTe", "space_group": "P4/nmm", "lattice_lengths_A": [5.042, 5.042, 9.982], "face": "(001)", "cells_in_the_ending": 1, "outer_planes_before_relaxing": "Ba, Te at 0.4 Å, O at 2.4 Å", "on_the_relaxed_bare_face": "each element's outermost atom lies at a depth of 0.0 Å for Ba, 0.3 Å for Te and 2.4 Å for O", "hse06_gap_eV": 2.42, "r2scan_rvv10_gap_without_spin_orbit_coupling_eV": 2.1, "spin_orbit_coupling_included": true, "bare_ionisation_energy_eV": 4.44, "bare_electron_affinity_eV": 2.03}, "film": {"formula": "Dy", "space_group": "P6_3/mmc", "lattice_lengths_A": [3.62, 3.62, 5.563], "face": "(10-10)", "cells_in_the_ending": 1, "outer_planes_before_relaxing": "Dy, Dy at 1.0 Å", "note": "The lattice lengths are the unstrained crystal's, and the bare levels the strained film's.", "bare_work_function_eV": 3.46}, "fit": "4 cells of Dy(10-10) on 3 of Ba₂OTe(001), with [1-210] along [110], in 76.3 Å² and 80 atoms; the film is strained by −1.5% and −3.9% in the plane and +1.5% along its normal", "values": {"electron_barrier_eV": -0.17, "hole_barrier_eV": 2.58, "work_of_separation_J_per_m2": 0.61, "shortest_distance_across_A": 3.45, "interface_dipole_eV": 1.6}, "standard_errors": {"electron_barrier_eV": 0.2, "hole_barrier_eV": 0.2, "interface_dipole_eV": 0.2}, "definitions": {"electron_barrier_eV": "The substrate's conduction edge less the Fermi level.", "hole_barrier_eV": "The Fermi level less the substrate's valence edge.", "work_of_separation_J_per_m2": "The energy to part the interface into two relaxed slabs, with the film still strained.", "shortest_distance_across_A": "The shortest distance between an atom of the substrate and one of the film.", "interface_dipole_eV": "How far joining raises the film's levels against the substrate's, from where a common vacuum level puts them.", "standard_errors": "Rough allowances for tied endings, a field in a slab, charge in r²SCAN's bands or a semimetal's gap on the k-mesh. They aren't statistical, and leave out the method's own error."}, "search": ["the learned potential PET-MAD, with D3's dispersion, relaxed 32 placings, and has a work of separation of 0.71 J/m² for this one", "Ba₂OTe ends, before relaxing and in one cell of its face, in Ba, Te at 0.4 Å, O at 2.4 Å", "Dy ends, before relaxing and in one cell of its face, in Dy, Dy at 1.0 Å", "the potential has no spin, and was given Y in place of Dy"], "other_endings": [], "bonding": "shortest distance across 3.45 Å (Dy–Te, the film's atom first); contacts within 1.17 times their covalent radii and 0.7 Å of both atoms' shortest: Dy–Te 10.5 per nm² at 3.45–3.63 Å, Dy–Ba 10.5 per nm² at 3.47–3.95 Å", "structure": {"cell_A": [[5.042, 5.042, 0.0], [-10.083, 5.042, 0.0], [0.0, 0.0, 43.2]], "symbols": "Ba Te O Ba Ba O Te Ba Ba Te O Ba Ba O Te Ba Ba Te O Ba Ba O Te Ba Ba Te O Ba Ba O Te Ba Ba Te O Ba Ba O Te Ba Ba Te O Ba Ba O Te Ba Dy Dy Dy Dy Dy Dy Dy Dy Dy Dy Dy Dy Dy Dy Dy Dy Dy Dy Dy Dy Dy Dy Dy Dy Dy Dy Dy Dy Dy Dy Dy Dy", "substrate_atoms": 48, "positions_from_the_learned_potential_A": [[-5.04, 7.57, 6.65], [-2.52, 5.04, 6.97], [-5.04, 7.57, 9.03], [-5.05, 5.04, 9.94], [-2.53, 7.56, 9.93], [-2.52, 5.04, 10.81], [-5.04, 7.56, 12.9], [-2.52, 5.04, 13.25], [-5.04, 7.56, 16.57], [-2.52, 5.04, 16.92], [-5.04, 7.56, 19.0], [-5.04, 5.04, 19.76], [-2.53, 7.54, 19.77], [-2.56, 5.06, 20.72], [-5.05, 7.58, 22.92], [-2.7, 5.19, 23.16], [0.0, 2.52, 6.65], [-7.56, 5.04, 6.97], [0.0, 2.53, 9.03], [5.04, 5.04, 9.94], [2.51, 2.52, 9.93], [-7.56, 5.04, 10.81], [0.0, 2.52, 12.9], [-7.56, 5.04, 13.25], [0.0, 2.52, 16.57], [-7.56, 5.04, 16.92], [0.0, 2.52, 19.0], [5.03, 5.04, 19.77], [2.53, 2.55, 19.76], [-7.57, 5.04, 20.67], [-0.2, 2.69, 23.39], [-7.55, 5.04, 23.0], [-5.04, 2.52, 6.65], [2.52, 5.04, 6.97], [-5.04, 2.53, 9.03], [-0.01, 5.04, 9.94], [-2.53, 2.52, 9.93], [2.52, 5.04, 10.81], [-5.04, 2.52, 12.9], [2.52, 5.04, 13.25], [-5.04, 2.52, 16.57], [2.52, 5.04, 16.92], [-5.04, 2.52, 19.0], [-0.01, 5.04, 19.88], [-2.53, 2.52, 19.89], [2.53, 5.01, 20.72], [0.15, 7.39, 23.35], [2.64, 4.89, 23.17], [-0.69, 0.65, 36.55], [1.2, 6.32, 35.37], [3.09, 4.44, 33.39], [-2.58, 2.55, 32.27], [-0.69, 0.66, 30.13], [-1.25, 3.75, 28.95], [3.06, 4.48, 27.18], [-2.57, 2.53, 25.81], [-1.95, 6.96, 36.55], [-5.1, 7.58, 35.37], [-3.21, 5.7, 33.39], [-3.84, 8.85, 32.27], [-1.94, 6.96, 30.13], [-7.62, 5.07, 28.95], [-3.16, 5.66, 27.16], [-3.97, 8.73, 25.92], [1.83, 3.17, 36.55], [-1.32, 3.8, 35.37], [0.57, 1.92, 33.39], [-0.06, 5.07, 32.27], [1.84, 3.18, 30.13], [1.14, 6.39, 28.95], [0.61, 1.89, 26.75], [-0.04, 5.07, 25.81], [-4.47, 4.43, 36.55], [-7.62, 5.06, 35.37], [-5.73, 3.18, 33.39], [-6.36, 6.33, 32.27], [-4.46, 4.44, 30.12], [-5.09, 7.59, 29.05], [-5.76, 3.21, 26.75], [-6.22, 6.46, 25.93]], "relaxed_positions_A": [[-5.04, 7.57, 6.65], [-2.52, 5.04, 6.97], [-5.04, 7.57, 9.03], [-5.05, 5.04, 9.94], [-2.53, 7.56, 9.93], [-2.52, 5.04, 10.81], [-5.04, 7.56, 12.9], [-2.52, 5.04, 13.25], [-5.04, 7.56, 16.57], [-2.52, 5.04, 16.92], [-5.04, 7.56, 19.0], [-5.04, 5.04, 19.82], [-2.53, 7.55, 19.82], [-2.57, 5.08, 20.73], [-5.06, 7.57, 22.89], [-2.7, 5.21, 23.22], [0.0, 2.52, 6.65], [-7.56, 5.04, 6.97], [0.0, 2.53, 9.03], [5.04, 5.04, 9.94], [2.51, 2.52, 9.93], [-7.56, 5.04, 10.81], [0.0, 2.52, 12.9], [-7.56, 5.04, 13.25], [0.0, 2.52, 16.57], [-7.56, 5.04, 16.92], [0.0, 2.52, 19.0], [5.03, 5.04, 19.83], [2.52, 2.53, 19.82], [-7.57, 5.04, 20.71], [-0.19, 2.7, 23.28], [-7.57, 5.03, 23.11], [-5.04, 2.52, 6.65], [2.52, 5.04, 6.97], [-5.04, 2.53, 9.03], [-0.01, 5.04, 9.94], [-2.53, 2.52, 9.93], [2.52, 5.04, 10.81], [-5.04, 2.52, 12.9], [2.52, 5.04, 13.25], [-5.04, 2.52, 16.57], [2.52, 5.04, 16.92], [-5.04, 2.52, 19.0], [-0.01, 5.04, 19.96], [-2.53, 2.52, 19.96], [2.54, 5.01, 20.73], [0.15, 7.39, 23.25], [2.66, 4.89, 23.22], [-0.68, 0.65, 36.4], [1.21, 6.32, 35.21], [3.1, 4.44, 33.24], [-2.57, 2.55, 32.12], [-0.69, 0.65, 29.99], [-1.22, 3.72, 28.86], [3.08, 4.47, 27.12], [-2.57, 2.54, 25.8], [-1.94, 6.96, 36.4], [-5.09, 7.58, 35.21], [-3.2, 5.7, 33.24], [-3.83, 8.85, 32.12], [-1.94, 6.94, 29.99], [-7.61, 5.07, 28.86], [-3.17, 5.66, 27.12], [-3.96, 8.72, 25.96], [1.84, 3.17, 36.4], [-1.31, 3.8, 35.21], [0.58, 1.92, 33.24], [-0.05, 5.07, 32.12], [1.85, 3.19, 29.99], [1.13, 6.41, 28.86], [0.62, 1.89, 26.66], [-0.04, 5.07, 25.81], [-4.46, 4.43, 36.4], [-7.61, 5.06, 35.21], [-5.72, 3.18, 33.24], [-6.35, 6.33, 32.12], [-4.45, 4.44, 29.99], [-5.09, 7.58, 29.01], [-5.75, 3.2, 26.68], [-6.22, 6.46, 25.97]], "largest_force_eV_per_A": 0.034}, "notes_on_the_results": {"warnings": ["The Fermi level has reached r²SCAN's own conduction band, whose carriers hold it back, so the barriers are less sure. The edges are read just behind the relaxed atoms.", "A negative barrier's size isn't reliable, since the edges were corrected after the charge had settled, and the k-mesh misses the band's extremum. It means that there is little or no barrier, and that the other is about the gap."]}, "run_times": ["structure search with the learned potential PET-MAD and D3 (80 atoms): 98 s on 16 vCPUs (AMD EPYC).", "r²SCAN+rVV10 potentials and edges of a bulk crystal in our DFT code (8 atoms): 6 s on 16 vCPUs (AMD EPYC).", "HSE06 band edges of a bulk crystal in our DFT code (8 atoms): 8 s on 16 vCPUs (AMD EPYC).", "r²SCAN+rVV10 relaxation of a slab in our DFT code, 3 runs (32 to 80 atoms): 38 to 246 s each on 16 vCPUs (AMD EPYC, Intel Xeon).", "r²SCAN+rVV10 single point of a slab in our DFT code, 3 runs (32 to 80 atoms): 59 to 429 s each on 16 vCPUs (AMD EPYC, Intel Xeon)."]}